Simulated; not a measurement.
{"material": "P4₂/mmc PtS(101) on R-3m NaHF₂(01-12)", "family": "junctions of semiconductors and insulators", "design": {"substrate": "NaHF2", "film": "PtS", "fit": 1}, "method": "One abrupt interface between two stoichiometric slabs in vacuum, at 0 K, with the film strained to the substrate. Indices are on the axes of each space group's standard setting. Each crystal was relaxed beforehand in r²SCAN+rVV10 in VASP. The learned potential PET-MAD ranked its faces and endings, and with D3 chose the arrangement, and but for magnetic metals and some other magnets set the film's thinning and inner displacements and each slab's far face, which DFT holds as they are. r²SCAN+rVV10 in our DFT code (PAW, 480 eV, dipole correction) relaxed up to 6 Å on each side of the interface, and the same atoms of each slab alone, for up to three pairs of endings. The values are those of the pair with the highest work of separation less the cost of its two cuts, which is the potential's less what the bare slabs gain in DFT. Band edges are those of the unstrained bulk crystals in HSE06, plus any spin–orbit shift from r²SCAN in VASP, lined up by the atoms' potentials in each slab's middle, and followed to the interface along any field there.", "check_against_measurements": {"summary": "The valence offsets were compared with published measurements on 103 pairs, whatever face was measured, and the conduction offsets on 40, many of them derived from measured gaps. They were 0.91 and 0.93 eV off (root mean square). Half of the valence offsets were within 0.38 eV, but 19 missed by over 1 eV, and the worst by 3.9 eV. Sorted afterwards, those with a face that is said to be made neutral by a partly filled plane, or with a warning of a field, did no better than predicting no change, and those with a gap of over 6 eV were about 1.2 eV off. The work and the dipole are unchecked. About a fifth of the library was added after this comparison: most of its magnets, ordered alloys and semimetals, every crystal of over 24 atoms, and those with Pr, Nd or a noble gas.", "properties": {"valence offset": {"bar": "missed, with a mean error in a change of 0.92 eV, against a bar of 0.35 and 1.76 for predicting no change", "least_change_taken_as_resolved": "0.95 eV"}, "conduction offset": {"bar": "missed, with a mean error in a change of 0.70 eV, against a bar of 0.35 and 1.42 for predicting no change", "least_change_taken_as_resolved": "0.95 eV"}}}, "known_limit": "Our DFT code often warns that a k-mesh, which is shifted off Γ, lacks the crystal's symmetry. For 107 bulk crystals with that warning, the HSE06 gaps were within 0.1 eV of VASP's. Its effect on the slabs is untested.", "warnings": ["Nothing tests how far the two crystals would react in time, or whether this interface could be grown. Other faces, endings or oxygen contents can give very different values."], "caution": "Some of these results are doubtful; see the notes after them.", "substrate": {"formula": "NaHF2", "space_group": "R-3m", "lattice_lengths_A": [3.359, 3.359, 13.72], "face": "(01-12)", "cells_in_the_ending": 1, "outer_planes_before_relaxing": "F, NaH at 0.4 Å, F at 0.9 Å, F at 2.7 Å", "on_the_relaxed_bare_face": "each element's outermost atom lies at a depth of 0.0 Å for F, 0.4 Å for H and 0.5 Å for Na", "hse06_gap_eV": 9.41, "r2scan_rvv10_gap_without_spin_orbit_coupling_eV": 7.84, "spin_orbit_coupling_included": false, "bare_ionisation_energy_eV": 9.85, "bare_electron_affinity_eV": 0.44}, "film": {"formula": "PtS", "space_group": "P4_2/mmc", "lattice_lengths_A": [3.476, 3.476, 6.121], "face": "(101)", "cells_in_the_ending": 1, "outer_planes_before_relaxing": "S, Pt₂ at 0.8 Å, S at 1.5 Å", "on_the_relaxed_bare_face": "each element's outermost atom lies at a depth of 0.0 Å for S and 1.0 Å for Pt", "note": "The lattice lengths are the unstrained crystal's, and the bare levels the strained film's.", "hse06_gap_eV": 1.57, "r2scan_rvv10_gap_without_spin_orbit_coupling_eV": 0.8, "spin_orbit_coupling_included": true, "bare_ionisation_energy_eV": 6.15, "bare_electron_affinity_eV": 4.59}, "fit": "3 cells of PtS(101) on 4 of NaHF₂(01-12), with [10-1] along [2-1-10], in 66.7 Å² and 208 atoms; the film is strained by −4.6% and −4.7% in the plane and +5.6% along its normal", "values": {"valence_offset_eV": 5.11, "conduction_offset_eV": -2.74, "work_of_separation_J_per_m2": 0.39, "shortest_distance_across_A": 2.25, "interface_dipole_eV": 1.41, "alignment": "straddling (type I), with the lower conduction edge in PtS and the higher valence edge in PtS"}, "standard_errors": {}, "definitions": {"valence_offset_eV": "The film's valence edge less the substrate's.", "conduction_offset_eV": "The film's conduction edge less the substrate's.", "work_of_separation_J_per_m2": "The energy to part the interface into two relaxed slabs, with the film still strained.", "shortest_distance_across_A": "The shortest distance between an atom of the substrate and one of the film.", "interface_dipole_eV": "How far joining raises the film's levels against the substrate's, from where a common vacuum level puts them."}, "search": ["the learned potential PET-MAD, with D3's dispersion, relaxed 32 placings, and has a work of separation of 0.47 J/m² for this one", "NaHF₂ ends, before relaxing and in one cell of its face, in F, NaH at 0.4 Å, F at 0.9 Å, F at 2.7 Å", "PtS ends, before relaxing and in one cell of its face, in S, Pt₂ at 0.8 Å, S at 1.5 Å"], "other_endings": [], "bonding": "shortest distance across 2.25 Å (Pt–F, the film's atom first); contacts within 1.17 times their covalent radii and 0.7 Å of both atoms' shortest: Pt–F 1.5 per nm² at 2.25 Å, S–Na 6.0 per nm² at 2.78–3.10 Å, Pt–Na 1.5 per nm² at 3.22 Å", "structure": {"cell_A": [[6.718, 0.0, 0.0], [0.0, 9.935, 0.0], [0.0, 0.0, 57.6]], "symbols": "F Na H F F Na H F F Na H F F Na H F F Na H F F Na H F F Na H F F Na H F F Na H F F Na H F F Na H F F Na H F F Na H F F Na H F F Na H F F Na H F F Na H F F Na H F F Na H F F Na H F F Na H F F Na H F F Na H F F Na H F F Na H F F Na H F F Na H F F Na H F S Pt Pt S S Pt Pt S S Pt Pt S S Pt Pt S S Pt Pt S S Pt Pt S S Pt Pt S S Pt Pt S S Pt Pt S S Pt Pt S S Pt Pt S S Pt Pt S S Pt Pt S S Pt Pt S S Pt Pt S S Pt Pt S S Pt Pt S S Pt Pt S S Pt Pt S S Pt Pt S S Pt Pt S S Pt Pt S S Pt Pt S S Pt Pt S", "substrate_atoms": 112, "positions_from_the_learned_potential_A": [[1.68, 1.58, 7.3], [3.36, 2.96, 7.74], [1.68, 0.56, 7.66], [1.68, 4.42, 8.07], [3.36, 2.78, 9.98], [1.68, 4.23, 10.38], [3.36, 1.74, 10.42], [3.36, 0.69, 10.85], [1.68, 3.95, 12.66], [3.36, 0.42, 13.1], [1.68, 2.91, 13.1], [1.68, 1.86, 13.55], [3.36, 0.12, 15.34], [1.68, 1.56, 15.78], [3.36, 4.04, 15.78], [0.0, 3.0, 16.23], [1.68, 1.26, 18.02], [3.36, 2.7, 18.46], [1.68, 0.21, 18.46], [1.68, 4.13, 18.9], [3.38, 2.46, 20.78], [1.76, 4.07, 21.18], [3.39, 1.42, 21.27], [6.55, 0.39, 21.44], [1.81, 3.98, 23.39], [6.51, 0.39, 23.69], [1.65, 2.83, 23.46], [1.51, 1.75, 23.41], [1.68, 6.55, 7.3], [3.36, 7.92, 7.74], [1.68, 5.53, 7.66], [1.68, 9.38, 8.07], [3.36, 7.75, 9.98], [1.68, 9.2, 10.38], [3.36, 6.71, 10.42], [3.36, 5.66, 10.85], [1.68, 8.92, 12.66], [3.36, 5.39, 13.1], [1.68, 7.88, 13.1], [1.68, 6.83, 13.55], [3.36, 5.09, 15.34], [1.68, 6.53, 15.78], [3.36, 9.01, 15.78], [0.0, 7.97, 16.23], [1.68, 6.23, 18.02], [3.36, 7.66, 18.46], [1.68, 5.18, 18.46], [1.68, 9.1, 18.9], [3.31, 7.37, 20.75], [1.65, 8.94, 21.15], [3.47, 6.37, 21.29], [6.6, 5.34, 21.73], [1.42, 8.89, 23.38], [0.14, 5.45, 23.99], [1.65, 7.74, 23.42], [1.87, 6.69, 23.33], [5.04, 1.58, 7.3], [6.72, 2.96, 7.74], [5.04, 0.56, 7.66], [5.04, 4.42, 8.07], [6.72, 2.78, 9.98], [5.04, 4.23, 10.38], [6.72, 1.74, 10.42], [6.72, 0.69, 10.85], [5.04, 3.95, 12.66], [6.72, 0.42, 13.1], [5.04, 2.91, 13.1], [5.04, 1.86, 13.55], [6.72, 0.12, 15.34], [5.04, 1.56, 15.78], [6.72, 4.04, 15.78], [3.36, 3.0, 16.23], [5.04, 1.26, 18.02], [6.72, 2.7, 18.46], [5.04, 0.21, 18.46], [5.04, 4.13, 18.9], [0.08, 2.52, 20.74], [5.08, 3.88, 21.08], [6.69, 1.46, 21.09], [3.43, 0.4, 21.74], [4.77, 3.64, 25.04], [3.02, 0.27, 24.08], [4.77, 2.53, 25.02], [4.82, 1.35, 25.03], [5.04, 6.55, 7.3], [6.72, 7.92, 7.74], [5.04, 5.53, 7.66], [5.04, 9.38, 8.07], [6.72, 7.75, 9.98], [5.04, 9.2, 10.38], [6.72, 6.71, 10.42], [6.72, 5.66, 10.85], [5.04, 8.92, 12.66], [6.72, 5.39, 13.1], [5.04, 7.88, 13.1], [5.04, 6.83, 13.55], [6.72, 5.09, 15.34], [5.04, 6.53, 15.78], [6.72, 9.01, 15.78], [3.36, 7.97, 16.23], [5.04, 6.23, 18.02], [6.72, 7.66, 18.46], [5.04, 5.18, 18.46], [5.04, 9.1, 18.9], [6.68, 7.4, 20.77], [4.96, 8.81, 21.17], [6.65, 6.39, 21.24], [3.65, 5.37, 21.77], [4.85, 8.69, 23.68], [3.33, 5.33, 24.24], [4.91, 7.86, 24.28], [4.94, 6.77, 24.98], [5.95, 3.92, 50.3], [4.7, 5.58, 49.3], [1.26, 3.93, 49.29], [3.4, 3.92, 48.42], [0.7, 3.92, 47.1], [6.14, 5.58, 46.2], [2.79, 3.92, 46.17], [4.88, 3.92, 45.25], [2.2, 3.92, 43.93], [0.95, 5.57, 43.01], [4.31, 3.92, 43.01], [6.41, 3.92, 42.09], [3.84, 3.92, 40.74], [2.59, 5.57, 39.82], [5.95, 3.92, 39.82], [1.34, 3.92, 38.89], [5.48, 3.92, 37.55], [4.23, 5.57, 36.62], [0.87, 3.92, 36.62], [2.97, 3.92, 35.7], [0.4, 3.92, 34.35], [5.87, 5.57, 33.43], [2.51, 3.92, 33.43], [4.61, 3.92, 32.51], [1.92, 3.92, 31.19], [0.69, 5.59, 30.2], [4.02, 3.92, 30.29], [6.1, 3.93, 29.34], [3.39, 3.91, 28.09], [2.1, 5.57, 27.25], [5.51, 3.9, 27.18], [0.86, 3.91, 26.24], [5.95, 7.23, 50.3], [4.7, 8.89, 49.3], [1.26, 7.24, 49.29], [3.4, 7.24, 48.42], [0.7, 7.23, 47.1], [6.14, 8.89, 46.2], [2.79, 7.23, 46.17], [4.88, 7.23, 45.25], [2.2, 7.23, 43.93], [0.95, 8.88, 43.01], [4.31, 7.23, 43.01], [6.41, 7.23, 42.09], [3.84, 7.23, 40.74], [2.59, 8.88, 39.82], [5.95, 7.23, 39.82], [1.34, 7.23, 38.89], [5.48, 7.23, 37.55], [4.23, 8.88, 36.62], [0.87, 7.23, 36.62], [2.97, 7.23, 35.7], [0.4, 7.23, 34.35], [5.87, 8.88, 33.43], [2.51, 7.23, 33.43], [4.61, 7.23, 32.51], [1.95, 7.23, 31.17], [0.71, 8.88, 30.17], [4.05, 7.23, 30.26], [6.12, 7.23, 29.27], [3.44, 7.22, 28.04], [2.13, 8.88, 27.23], [5.55, 7.11, 27.1], [0.91, 7.23, 26.19], [5.95, 0.61, 50.3], [4.7, 2.27, 49.3], [1.26, 0.61, 49.29], [3.4, 0.61, 48.42], [0.7, 0.61, 47.1], [6.14, 2.26, 46.2], [2.79, 0.61, 46.17], [4.88, 0.61, 45.25], [2.2, 0.6, 43.93], [0.95, 2.26, 43.01], [4.31, 0.61, 43.01], [6.41, 0.6, 42.09], [3.84, 0.6, 40.74], [2.59, 2.26, 39.82], [5.95, 0.61, 39.82], [1.34, 0.6, 38.89], [5.48, 0.6, 37.55], [4.23, 2.26, 36.62], [0.87, 0.61, 36.62], [2.97, 0.6, 35.7], [0.4, 0.6, 34.35], [5.87, 2.26, 33.43], [2.51, 0.61, 33.43], [4.61, 0.6, 32.51], [1.93, 0.61, 31.18], [0.67, 2.26, 30.21], [4.03, 0.6, 30.27], [6.11, 0.59, 29.31], [3.41, 0.62, 28.06], [2.09, 2.26, 27.25], [5.52, 0.76, 27.15], [0.88, 0.6, 26.24]], "relaxed_positions_A": [[1.68, 1.58, 7.3], [3.36, 2.96, 7.74], [1.68, 0.56, 7.66], [1.68, 4.42, 8.07], [3.36, 2.78, 9.98], [1.68, 4.23, 10.38], [3.36, 1.74, 10.42], [3.36, 0.69, 10.85], [1.68, 3.95, 12.66], [3.36, 0.42, 13.1], [1.68, 2.91, 13.1], [1.68, 1.86, 13.55], [3.36, 0.12, 15.34], [1.68, 1.56, 15.78], [3.36, 4.04, 15.78], [0.0, 3.0, 16.23], [1.68, 1.26, 18.02], [3.36, 2.7, 18.46], [1.68, 0.21, 18.46], [1.68, 4.13, 18.9], [3.39, 2.47, 20.76], [1.76, 4.05, 21.19], [3.39, 1.41, 21.25], [6.55, 0.38, 21.43], [1.82, 3.98, 23.38], [6.52, 0.37, 23.7], [1.65, 2.81, 23.45], [1.51, 1.74, 23.4], [1.68, 6.55, 7.3], [3.36, 7.92, 7.74], [1.68, 5.53, 7.66], [1.68, 9.38, 8.07], [3.36, 7.75, 9.98], [1.68, 9.2, 10.38], [3.36, 6.71, 10.42], [3.36, 5.66, 10.85], [1.68, 8.92, 12.66], [3.36, 5.39, 13.1], [1.68, 7.88, 13.1], [1.68, 6.83, 13.55], [3.36, 5.09, 15.34], [1.68, 6.53, 15.78], [3.36, 9.01, 15.78], [0.0, 7.97, 16.23], [1.68, 6.23, 18.02], [3.36, 7.66, 18.46], [1.68, 5.18, 18.46], [1.68, 9.1, 18.9], [3.31, 7.38, 20.73], [1.65, 8.93, 21.16], [3.46, 6.35, 21.27], [6.61, 5.33, 21.71], [1.42, 8.88, 23.37], [0.15, 5.45, 23.96], [1.67, 7.72, 23.41], [1.9, 6.68, 23.33], [5.04, 1.58, 7.3], [6.72, 2.96, 7.74], [5.04, 0.56, 7.66], [5.04, 4.42, 8.07], [6.72, 2.78, 9.98], [5.04, 4.23, 10.38], [6.72, 1.74, 10.42], [6.72, 0.69, 10.85], [5.04, 3.95, 12.66], [6.72, 0.42, 13.1], [5.04, 2.91, 13.1], [5.04, 1.86, 13.55], [6.72, 0.12, 15.34], [5.04, 1.56, 15.78], [6.72, 4.04, 15.78], [3.36, 3.0, 16.23], [5.04, 1.26, 18.02], [6.72, 2.7, 18.46], [5.04, 0.21, 18.46], [5.04, 4.13, 18.9], [0.08, 2.52, 20.73], [5.08, 3.87, 21.1], [6.7, 1.44, 21.08], [3.42, 0.39, 21.7], [4.77, 3.65, 25.03], [3.04, 0.25, 24.06], [4.76, 2.52, 25.02], [4.81, 1.35, 25.0], [5.04, 6.55, 7.3], [6.72, 7.92, 7.74], [5.04, 5.53, 7.66], [5.04, 9.38, 8.07], [6.72, 7.75, 9.98], [5.04, 9.2, 10.38], [6.72, 6.71, 10.42], [6.72, 5.66, 10.85], [5.04, 8.92, 12.66], [6.72, 5.39, 13.1], [5.04, 7.88, 13.1], [5.04, 6.83, 13.55], [6.72, 5.09, 15.34], [5.04, 6.53, 15.78], [6.72, 9.01, 15.78], [3.36, 7.97, 16.23], [5.04, 6.23, 18.02], [6.72, 7.66, 18.46], [5.04, 5.18, 18.46], [5.04, 9.1, 18.9], [6.68, 7.39, 20.75], [4.96, 8.79, 21.19], [6.65, 6.38, 21.23], [3.63, 5.36, 21.73], [4.84, 8.69, 23.63], [3.32, 5.31, 24.29], [4.89, 7.86, 24.26], [4.94, 6.8, 24.96], [5.95, 3.93, 50.32], [4.7, 5.58, 49.32], [1.25, 3.93, 49.3], [3.39, 3.93, 48.43], [0.7, 3.92, 47.11], [6.13, 5.58, 46.22], [2.79, 3.92, 46.19], [4.88, 3.92, 45.26], [2.2, 3.92, 43.95], [0.95, 5.57, 43.02], [4.3, 3.92, 43.02], [6.41, 3.92, 42.1], [3.84, 3.92, 40.75], [2.58, 5.57, 39.83], [5.94, 3.92, 39.83], [1.33, 3.92, 38.91], [5.48, 3.92, 37.56], [4.22, 5.57, 36.64], [0.86, 3.92, 36.64], [2.97, 3.92, 35.72], [0.4, 3.92, 34.37], [5.86, 5.57, 33.45], [2.5, 3.92, 33.45], [4.61, 3.92, 32.53], [1.92, 3.92, 31.19], [0.69, 5.58, 30.19], [4.03, 3.92, 30.29], [6.1, 3.93, 29.33], [3.39, 3.91, 28.08], [2.1, 5.57, 27.25], [5.51, 3.9, 27.18], [0.85, 3.92, 26.25], [5.95, 7.24, 50.32], [4.7, 8.89, 49.32], [1.25, 7.24, 49.3], [3.39, 7.24, 48.43], [0.7, 7.24, 47.11], [6.13, 8.89, 46.22], [2.79, 7.24, 46.19], [4.88, 7.24, 45.26], [2.2, 7.23, 43.95], [0.95, 8.89, 43.02], [4.3, 7.23, 43.02], [6.41, 7.23, 42.1], [3.84, 7.23, 40.75], [2.58, 8.89, 39.83], [5.94, 7.23, 39.83], [1.33, 7.23, 38.91], [5.48, 7.23, 37.56], [4.22, 8.89, 36.64], [0.86, 7.23, 36.64], [2.97, 7.23, 35.72], [0.4, 7.23, 34.37], [5.86, 8.89, 33.45], [2.5, 7.23, 33.45], [4.61, 7.23, 32.53], [1.95, 7.23, 31.17], [0.7, 8.88, 30.18], [4.05, 7.23, 30.26], [6.12, 7.24, 29.27], [3.45, 7.21, 28.03], [2.14, 8.88, 27.23], [5.55, 7.15, 27.1], [0.92, 7.23, 26.2], [5.95, 0.61, 50.32], [4.7, 2.27, 49.32], [1.25, 0.62, 49.3], [3.39, 0.62, 48.43], [0.7, 0.61, 47.11], [6.13, 2.27, 46.22], [2.79, 0.61, 46.19], [4.88, 0.61, 45.26], [2.2, 0.61, 43.95], [0.95, 2.26, 43.02], [4.3, 0.61, 43.02], [6.41, 0.61, 42.1], [3.84, 0.61, 40.75], [2.58, 2.26, 39.83], [5.94, 0.61, 39.83], [1.33, 0.61, 38.91], [5.48, 0.61, 37.56], [4.22, 2.26, 36.64], [0.86, 0.61, 36.64], [2.97, 0.61, 35.72], [0.4, 0.61, 34.37], [5.86, 2.26, 33.45], [2.5, 0.61, 33.45], [4.61, 0.61, 32.53], [1.93, 0.61, 31.19], [0.67, 2.26, 30.2], [4.04, 0.6, 30.28], [6.11, 0.59, 29.31], [3.41, 0.63, 28.06], [2.09, 2.27, 27.26], [5.52, 0.71, 27.16], [0.88, 0.6, 26.26]], "largest_force_eV_per_A": 0.078}, "notes_on_the_results": {"warnings": ["The joined cell has rearranged, moving an atom of F in NaHF₂ by 1.7 Å, and another search could end elsewhere."]}, "run_times": ["structure search with the learned potential PET-MAD and D3 (208 atoms): 727 s on 16 vCPUs (AMD EPYC).", "r²SCAN+rVV10 potentials and edges of a bulk crystal in our DFT code, 2 runs (4 atoms): 4 to 8 s each on 16 vCPUs (AMD EPYC, Intel Xeon).", "HSE06 band edges of a bulk crystal in our DFT code, 2 runs (4 atoms): 8 to 9 s each on 16 vCPUs (Intel Xeon).", "r²SCAN+rVV10 relaxation of a slab in our DFT code, 3 runs (96 to 208 atoms): 69 to 569 s each on 16 vCPUs (AMD EPYC).", "r²SCAN+rVV10 single point of a slab in our DFT code, 3 runs (96 to 208 atoms): 38 to 218 s each on 16 vCPUs (AMD EPYC, Intel Xeon)."]}